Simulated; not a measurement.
{"formula": "Ra3MgTaNbO9", "space_group": "P3m1", "property": "band gap", "method": {"name": "HSE06, without phonons or spin–orbit coupling, but for the values that name the coupling", "program": "dft"}, "notes": ["The change that spin–orbit coupling makes to the gap is from HSE06 made self-consistent with it.", "The remaining notes are on the crystal's structure and ground state.", "Nearly all the compounds of Ra from which the hull is built are copies of like elements' compounds, so a missing competing phase is likelier than usual."], "values": {"band_gap_eV": 4.56, "gap_type": "indirect", "valence_top_at": "A", "conduction_bottom_at": "Γ", "least_direct_gap_eV": 4.64, "least_direct_gap_at": "Γ", "band_gap_with_spin_orbit_eV": 4.44, "gap_type_with_spin_orbit": "direct, or nearly so", "least_direct_gap_with_spin_orbit_eV": 4.44}, "structure": {"cell": {"a": 5.866, "c": 7.201}, "sites": [["Ra", "1a", 0, 0, 0], ["Ra", "1b", "1/3", "2/3", 0.3355], ["Ra", "1c", "2/3", "1/3", 0.6672], ["Mg", "1a", 0, 0, 0.5039], ["Ta", "1b", "1/3", "2/3", 0.8249], ["Nb", "1c", "2/3", "1/3", 0.1785], ["O", "3d", 0.1736, 0.8264, 0.6767], ["O", "3d", 0.499, 0.501, 0.9993], ["O", "3d", 0.8262, 0.1738, 0.3228]], "relaxed_in": "r²SCAN", "starting_structure": "a guess, made by putting other elements into another crystal's structure, with its cell estimated from like compounds, by learned potentials and a fit to DFT's volumes"}, "ground_state": {"method": "r²SCAN", "program": "dft", "energy_above_hull_meV_per_atom": 0, "band_gap_eV": 3.56, "band_gap_with_spin_orbit_eV": 3.49, "magnetic_order": "none"}, "notes_on_the_results": {"on_the_method": {"known_error": "In our tests on 35 oxides of early transition metals to which it gave over 4 eV, HSE06's gap was always wider than the measured one, mostly an edge of absorption, by 1.0 eV on average."}}, "run_times": {"this_property": ["HSE06 single point with band energies (15 atoms, 36 k-points, bands at 3 k-points): 59 s on 16 vCPUs (Intel Xeon).", "HSE06 single point (15 atoms, 18 k-points): 16 s on 16 vCPUs (Intel Xeon).", "HSE06+SOC single point (15 atoms, 18 k-points): 3.1 min on 32 vCPUs (Intel Xeon).", "Together these used 2.0 vCPU-hours."]}}